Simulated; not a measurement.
{"material": "Cmcm DyCl₃(021) on Fm-3m CeO₂(111)", "family": "junctions of semiconductors and insulators", "design": {"substrate": "CeO2", "film": "DyCl3", "fit": 1}, "method": "One abrupt interface between two stoichiometric slabs in vacuum, at 0 K, with the film strained to the substrate. Indices are on the axes of each space group's standard setting. Each crystal was relaxed beforehand in r²SCAN+rVV10 in VASP. The learned potential PET-MAD ranked its faces and endings, and with D3 chose the arrangement, and but for magnetic metals and some other magnets set the film's thinning and inner displacements and each slab's far face, which DFT holds as they are. r²SCAN+rVV10 in our DFT code (PAW, 480 eV, dipole correction) relaxed up to 6 Å on each side of the interface, and the same atoms of each slab alone, for up to three pairs of endings. The values are those of the pair with the highest work of separation less the cost of its two cuts, which is the potential's less what the bare slabs gain in DFT. Band edges are those of the unstrained bulk crystals in HSE06, plus any spin–orbit shift from r²SCAN in VASP, lined up by the atoms' potentials in each slab's middle, and followed to the interface along any field there.", "check_against_measurements": {"summary": "The valence offsets were compared with published measurements on 103 pairs, whatever face was measured, and the conduction offsets on 40, many of them derived from measured gaps. They were 0.91 and 0.93 eV off (root mean square). Half of the valence offsets were within 0.38 eV, but 19 missed by over 1 eV, and the worst by 3.9 eV. Sorted afterwards, those with a face that is said to be made neutral by a partly filled plane, or with a warning of a field, did no better than predicting no change, and those with a gap of over 6 eV were about 1.2 eV off. The work and the dipole are unchecked. About a fifth of the library was added after this comparison: most of its magnets, ordered alloys and semimetals, every crystal of over 24 atoms, and those with Pr, Nd or a noble gas.", "properties": {"valence offset": {"bar": "missed, with a mean error in a change of 0.92 eV, against a bar of 0.35 and 1.76 for predicting no change", "least_change_taken_as_resolved": "0.95 eV"}, "conduction offset": {"bar": "missed, with a mean error in a change of 0.70 eV, against a bar of 0.35 and 1.42 for predicting no change", "least_change_taken_as_resolved": "0.95 eV"}}}, "known_limit": "Where our DFT code holds a lanthanide's 4f shell in the core, it uses pslibrary's PAW files with an added f projector. That projector was set by agreement with VASP, so a repeat in VASP isn't wholly independent.", "warnings": ["The 4f electrons of Dy are held in the core, as for a trivalent atom, by pslibrary's PAW files with an added f projector that was set by agreement with VASP.", "Nothing tests how far the two crystals would react in time, or whether this interface could be grown. Other faces, endings or oxygen contents can give very different values."], "caution": "Some of these results are doubtful; see the notes after them.", "substrate": {"formula": "CeO2", "space_group": "Fm-3m", "lattice_lengths_A": [5.422, 5.422, 5.422], "face": "(111)", "cells_in_the_ending": 1, "outer_planes_before_relaxing": "O, Ce at 0.8 Å, O at 1.6 Å", "on_the_relaxed_bare_face": "each element's outermost atom lies at a depth of 0.0 Å for O and 0.8 Å for Ce", "hse06_gap_eV": 3.48, "r2scan_rvv10_gap_without_spin_orbit_coupling_eV": 2.23, "spin_orbit_coupling_included": true, "bare_ionisation_energy_eV": 7.21, "bare_electron_affinity_eV": 3.74}, "film": {"formula": "DyCl3", "space_group": "Cmcm", "lattice_lengths_A": [3.777, 11.799, 8.463], "face": "(021)", "cells_in_the_ending": 1, "outer_planes_before_relaxing": "Cl, DyCl at 1.9 Å, Cl at 2.7 Å", "on_the_relaxed_bare_face": "each element's outermost atom lies at a depth of 0.0 Å for Cl and 1.7 Å for Dy", "note": "The lattice lengths are the unstrained crystal's, and the bare levels the strained film's.", "hse06_gap_eV": 4.78, "r2scan_rvv10_gap_without_spin_orbit_coupling_eV": 3.98, "spin_orbit_coupling_included": true, "bare_ionisation_energy_eV": 8.43, "bare_electron_affinity_eV": 3.64}, "fit": "1 cell of DyCl₃(021) on 3 of CeO₂(111), with [100] along [10-1], in 38.2 Å² and 86 atoms; the film is strained by +1.5% and −3.4% in the plane and +1.6% along its normal", "values": {"valence_offset_eV": 0.05, "conduction_offset_eV": 1.36, "work_of_separation_J_per_m2": 0.45, "shortest_distance_across_A": 2.3, "interface_dipole_eV": 1.26, "alignment": "between types I and II, as the two valence edges are nearly level"}, "standard_errors": {}, "definitions": {"valence_offset_eV": "The film's valence edge less the substrate's.", "conduction_offset_eV": "The film's conduction edge less the substrate's.", "work_of_separation_J_per_m2": "The energy to part the interface into two relaxed slabs, with the film still strained.", "shortest_distance_across_A": "The shortest distance between an atom of the substrate and one of the film.", "interface_dipole_eV": "How far joining raises the film's levels against the substrate's, from where a common vacuum level puts them."}, "search": ["the learned potential PET-MAD, with D3's dispersion, relaxed 32 placings of 2 pairs of endings, and has a work of separation of 0.50 J/m² for this one", "CeO₂ ends, before relaxing and in one cell of its face, in O, Ce at 0.8 Å, O at 1.6 Å", "DyCl₃ ends, before relaxing and in one cell of its face, in Cl, DyCl at 1.9 Å, Cl at 2.7 Å", "the potential has no spin, and was given Y in place of Dy"], "other_endings": ["in the same DFT with DyCl₃ ending in Cl, DyCl at 1.6 Å, Cl at 2.1 Å, which ranks 0.06 J/m² behind: valence offset +0.39 eV, conduction offset +1.70 eV, dipole +1.70 eV and work of separation 0.39 J/m², with a bare ionisation energy of 8.52 eV for DyCl₃ and Dy–O nearest across (its joined cell's furthest atom, of Cl, moved 0.98 Å)"], "bonding": "shortest distance across 2.30 Å (Dy–O, the film's atom first); contacts within 1.17 times their covalent radii and 0.7 Å of both atoms' shortest: Dy–O 2.6 per nm² at 2.30 Å, Cl–Ce 7.9 per nm² at 3.05–3.28 Å", "structure": {"cell_A": [[3.834, 0.0, 0.0], [-1.917, 9.961, 0.0], [0.0, 0.0, 51.84]], "symbols": "O Ce O O Ce O O Ce O O Ce O O Ce O O Ce O O Ce O O Ce O O Ce O O Ce O O Ce O O Ce O O Ce O O Ce O O Ce O O Ce O O Ce O O Ce O Cl Cl Dy Cl Cl Dy Cl Cl Cl Cl Dy Cl Cl Dy Cl Cl Cl Cl Dy Cl Cl Dy Cl Cl Cl Cl Dy Cl Cl Dy Cl Cl", "substrate_atoms": 54, "positions_from_the_learned_potential_A": [[0.0, 0.0, 6.75], [1.92, 1.11, 7.5], [0.0, 2.21, 8.3], [1.92, 1.11, 9.82], [-0.0, 2.22, 10.62], [-1.92, 9.96, 11.39], [0.0, 2.21, 12.96], [-0.0, 0.0, 13.74], [1.92, 1.11, 14.52], [-0.0, 0.0, 16.09], [1.92, 1.11, 16.87], [0.0, 2.21, 17.65], [1.92, 1.12, 19.21], [0.0, 2.18, 20.03], [-1.92, 9.96, 20.77], [-0.0, 2.13, 22.45], [1.92, 9.88, 23.2], [1.9, 0.92, 24.3], [1.92, 3.32, 6.75], [0.0, 4.43, 7.5], [1.92, 5.54, 8.3], [0.0, 4.43, 9.82], [1.92, 5.54, 10.62], [1.92, 3.32, 11.39], [1.92, 5.53, 12.96], [1.92, 3.32, 13.74], [0.0, 4.43, 14.52], [1.92, 3.32, 16.09], [0.0, 4.43, 16.87], [1.92, 5.53, 17.65], [0.0, 4.41, 19.24], [1.92, 5.54, 19.97], [1.92, 3.26, 20.85], [1.92, 5.52, 22.2], [1.92, 3.37, 23.1], [-0.0, 4.56, 23.62], [0.0, 6.64, 6.75], [1.92, 7.75, 7.5], [0.0, 8.86, 8.3], [1.92, 7.75, 9.82], [-0.0, 8.86, 10.62], [0.0, 6.64, 11.39], [0.0, 8.85, 12.96], [-0.0, 6.64, 13.74], [1.92, 7.75, 14.52], [-0.0, 6.64, 16.09], [1.92, 7.75, 16.87], [0.0, 8.85, 17.65], [1.92, 7.76, 19.19], [-0.0, 8.88, 19.98], [-0.0, 6.69, 20.74], [0.0, 8.94, 22.33], [0.0, 6.65, 23.02], [1.92, 7.68, 23.71], [-0.02, 5.83, 45.09], [-0.02, 8.68, 43.61], [1.89, 6.69, 43.37], [-0.02, 1.32, 42.61], [-0.02, 5.55, 41.87], [1.9, 0.27, 41.12], [1.9, 8.21, 40.96], [1.9, 3.02, 40.45], [-0.02, 0.76, 39.14], [1.9, 5.5, 38.65], [-0.02, 3.51, 38.49], [-0.02, 8.04, 37.69], [1.9, 2.45, 36.99], [1.9, 6.98, 36.19], [-0.02, 4.98, 36.03], [1.9, 9.73, 35.54], [-0.02, 7.46, 34.23], [-0.02, 2.25, 33.73], [1.9, 0.25, 33.57], [1.9, 4.78, 32.77], [1.9, 9.15, 32.07], [-0.02, 3.72, 31.27], [1.9, 1.73, 31.12], [-0.01, 6.51, 30.66], [1.9, 4.32, 29.29], [-0.02, 8.99, 28.89], [1.9, 7.09, 28.72], [-0.02, 1.6, 28.5], [-0.02, 6.23, 27.05], [1.9, 1.12, 26.55], [1.9, 9.16, 26.22], [-0.02, 2.89, 25.78]], "relaxed_positions_A": [[0.0, 0.0, 6.75], [1.92, 1.11, 7.5], [0.0, 2.21, 8.3], [1.92, 1.11, 9.82], [-0.0, 2.22, 10.62], [-1.92, 9.96, 11.39], [0.0, 2.21, 12.96], [0.0, 0.0, 13.74], [1.92, 1.11, 14.52], [0.0, 0.0, 16.09], [1.92, 1.11, 16.87], [0.0, 2.21, 17.65], [1.92, 1.12, 19.22], [-0.0, 2.19, 20.03], [-1.92, 9.97, 20.79], [-0.0, 2.14, 22.45], [1.92, 9.9, 23.21], [1.91, 0.92, 24.28], [1.92, 3.32, 6.75], [0.0, 4.43, 7.5], [1.92, 5.54, 8.3], [0.0, 4.43, 9.82], [1.92, 5.54, 10.62], [1.92, 3.32, 11.39], [1.92, 5.53, 12.96], [1.92, 3.32, 13.74], [0.0, 4.43, 14.52], [1.92, 3.32, 16.09], [0.0, 4.43, 16.87], [1.92, 5.53, 17.65], [-0.0, 4.41, 19.24], [1.92, 5.54, 19.98], [1.92, 3.26, 20.86], [1.92, 5.51, 22.22], [1.92, 3.37, 23.13], [0.0, 4.55, 23.63], [0.0, 6.64, 6.75], [1.92, 7.75, 7.5], [0.0, 8.86, 8.3], [1.92, 7.75, 9.82], [-0.0, 8.86, 10.62], [0.0, 6.64, 11.39], [0.0, 8.85, 12.96], [0.0, 6.64, 13.74], [1.92, 7.75, 14.52], [0.0, 6.64, 16.09], [1.92, 7.75, 16.87], [0.0, 8.85, 17.65], [1.92, 7.76, 19.2], [0.0, 8.88, 20.0], [0.0, 6.68, 20.76], [-0.0, 8.95, 22.34], [0.0, 6.66, 23.03], [1.92, 7.68, 23.7], [-0.02, 5.84, 45.08], [-0.01, 8.69, 43.6], [1.9, 6.71, 43.36], [-0.01, 1.34, 42.6], [-0.02, 5.57, 41.86], [1.9, 0.28, 41.11], [1.9, 8.22, 40.95], [1.9, 3.04, 40.44], [-0.02, 0.77, 39.13], [1.9, 5.52, 38.64], [-0.02, 3.52, 38.48], [-0.02, 8.06, 37.68], [1.9, 2.46, 36.98], [1.9, 6.99, 36.18], [-0.02, 5.0, 36.02], [1.9, 9.75, 35.53], [-0.02, 7.47, 34.21], [-0.02, 2.26, 33.72], [1.9, 0.27, 33.56], [1.9, 4.8, 32.76], [1.9, 9.16, 32.06], [-0.02, 3.74, 31.26], [1.9, 1.74, 31.1], [-0.01, 6.52, 30.64], [1.9, 4.33, 29.27], [-0.01, 8.99, 28.84], [1.9, 7.06, 28.72], [-0.02, 1.6, 28.47], [-0.01, 6.2, 27.03], [1.9, 1.08, 26.57], [1.9, 9.15, 26.16], [-0.02, 2.82, 25.72]], "largest_force_eV_per_A": 0.02}, "notes_on_the_results": {"warnings": ["The joined cell has rearranged, moving an atom of Cl in DyCl₃ by 2.3 Å, and another search could end elsewhere."]}, "run_times": ["structure search with the learned potential PET-MAD and D3 (86 atoms): 152 s on 16 vCPUs (AMD EPYC).", "r²SCAN+rVV10 potentials and edges of a bulk crystal in our DFT code (3 atoms): 14 s on 16 vCPUs (AMD EPYC).", "HSE06 band edges of a bulk crystal in our DFT code, 2 runs (3 to 8 atoms): 21 to 74 s each on 16 vCPUs (AMD EPYC).", "r²SCAN+rVV10 potentials and edges of a bulk crystal in our DFT code (8 atoms): 7 s on 16 vCPUs (AMD EPYC).", "r²SCAN+rVV10 relaxation of a slab in our DFT code, 3 runs (54 to 86 atoms): 129 to 1,339 s each on 16 vCPUs (AMD EPYC).", "r²SCAN+rVV10 single point of a slab in our DFT code, 3 runs (54 to 86 atoms): 94 to 537 s each on 16 vCPUs (AMD EPYC).", "r²SCAN+rVV10 relaxation of a slab in our DFT code, 2 runs (32 atoms): 13 to 22 s each on 16 vCPUs (AMD EPYC).", "r²SCAN+rVV10 single point of a slab in our DFT code, 2 runs (32 atoms): 11 to 18 s each on 16 vCPUs (AMD EPYC)."]}